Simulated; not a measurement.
{"formula": "Ra2PmPtO6", "space_group": "Fm-3m", "property": "band gap", "method": {"name": "HSE06, without phonons or spin–orbit coupling", "program": "our DFT code"}, "notes": ["HSE06 exaggerates a metal's splitting of the spins, and can make a half-metal of one that really has no such gap, or no moments.", "The calculation keeps the crystal's symmetry, so it could miss a gap that needs orbitals or charges to order, or atoms to pair.", "Spin–orbit coupling, which is left out, can open a gap in a partly filled 4d or 5d shell.", "The remaining notes are on the crystal's structure and ground state.", "Nearly all the compounds of Ra from which the hull is built are copies of like elements' compounds, so a missing competing phase is likelier than usual.", "Pm is calculated as trivalent, with its 4f electrons held in the core, so their moment and levels are left out. Its PAW file is pslibrary's, regenerated with an added f projector that was set by agreement with VASP.", "Without a U, r²SCAN can turn an insulating oxide or halide with moments into a metal.", "r²SCAN can give a metal moments that are too large, or that the real one lacks, and can choose the wrong order."], "caution": "Some of these results are doubtful; see the notes after them.", "structure": {"cell": {"a": 8.571}, "sites": [["Ra", "8c", 0.25, 0.25, 0.25], ["Pm", "4a", 0, 0, 0], ["Pt", "4b", 0.5, 0.5, 0.5], ["O", "24e", 0.268, 0, 0]], "relaxed_in": "r²SCAN", "starting_structure": "a guess, made by putting other elements into another crystal's structure, with its cell estimated from like compounds, by learned potentials and a fit to DFT's volumes"}, "values": {"band_gap_eV": 0.0, "gap_of_one_spin_eV": 4.16, "sizes_of_the_largest_moments_within_atomic_spheres_μB": {"Pt": 0.35}}, "ground_state": {"method": "r²SCAN", "program": "our DFT code", "energy_above_hull_meV_per_atom": 0, "band_gap_eV": 0.0, "magnetic_order_without_4f_moments": "ferromagnetic"}, "notes_on_the_results": {"notes": ["It is a half-metal in HSE06: the majority spin has a gap of 4.16 eV, with the Fermi level about 0.6 eV above the gap's lower edge.", "In r²SCAN it is a half-metal too.", "The remaining notes are on the crystal's structure and ground state.", "The Pt ions lie on a symmetry axis and, by a rough count from the net moment, may have their d level partly filled. Uniform strains that split it led to no clearly lower state, but no run started from a Jahn–Teller distortion that alternates from ion to ion. So r²SCAN could have missed a gap that needs such a distortion, or an order of the orbitals or charges.", "The ground state leaves out spin–orbit coupling, which is strong on Pt, and can change or remove the moments, and with them the order and any gap.", "A further run with spin–orbit coupling ended with markedly other moments than the ground state's, which may or may not be the coupling's doing."], "on_the_method": {"known_error": "In our tests HSE06 and r²SCAN disagreed on which magnets are half-metals, as on Co₂MnSi and Co₂FeSi, and we have no test of one spin's gap against measurement."}}, "run_times": {"this_property": ["Our DFT code, HSE06 single point with band energies, 2 runs (10 atoms, 5×5×5 k-mesh, bands at 5 k-points, spin-polarised): 6.4 to 11 min each on 32 vCPUs (Intel Xeon).", "Our DFT code, PBEsol+U single point, 6 runs (10 atoms, 16 k-points, spin-polarised): 8 to 13 s each on 4 vCPUs (Intel Xeon), summing to 65 s.", "Our DFT code, PBEsol+U search for the lowest filling of the orbitals (10 atoms, 16 k-points, spin-polarised, light settings): 14 s on 4 vCPUs (Intel Xeon).", "Together these used 9.1 vCPU-hours."]}}